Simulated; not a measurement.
{"series": "Diffusion of B along interfaces of Rh (fcc)", "what_changes": "the liner or cap", "about": "These values are gathered from the members' own records, and the series may have further members that aren't given here. A pair of members is compared in the methods that have both. The methods disagree on it if two put it in opposite orders, each by more than any stated margin, and it's otherwise too close to tell if one is within that margin. Signs are counted likewise. A percentage is null where the mean size is within the margin. Agreement between methods doesn't show that they're right.", "quantities": [{"quantity": "activation energy in the easiest direction, in eV", "methods_and_checks": [{"for": ["coherent interface of Rh(111) with Ru(0001)", "coincidence interface of Rh(111) with N-terminated TiN(111)", "coincidence interface of Rh(111) with N-terminated WC-type TaN(0001)", "coincidence interface of Rh(111) with N-terminated wurtzite AlN(000-1)", "coincidence interface of Rh(111) with O-terminated α-quartz SiO2(0001)", "coincidence interface of Rh(111) with Si-terminated 3C-SiC(111)", "coincidence interface of Rh(111) with Ta-terminated WC-type TaN(0001)", "coincidence interface of Rh(111) with Ti(0001)", "coincidence interface of Rh(111) with Ti-terminated TiN(111)", "coincidence interface of Rh(111) with TiN(001)", "coincidence interface of Rh(111) with bcc Ta(110)", "coincidence interface of Rh(111) with β-Si3N4(0001)"], "about": "r²SCAN forms and saddles in the DFT code, from a learned potential's search, with the other methods as single points on those structures, scaled to their own lattices. They're at 0 K, with one defect in a small periodic cell. Each activation energy counts from the lowest state in its own cell, so an interface that binds the mover can have a higher one than the crystal and still carry more. H, B, C, N and O were made to travel only as interstitials. Guests weren't tried inside the liner or cap. This sort missed its lab check, of activation energies along wires' interfaces. Differences between liners or caps were off by 0.39 eV, or 128% of their measured size. Real liners and caps are often amorphous, and ours are crystals."}, {"for": ["coincidence interface of Rh(111) with hcp Co(0001)"], "about": "Each activation energy counts from the lowest state in its own cell, so an interface that binds the mover can have a higher one than the crystal and still carry more. H, B, C, N and O were made to travel only as interstitials. Guests weren't tried inside the liner or cap. This sort missed its lab check, of activation energies along wires' interfaces. Differences between liners or caps were off by 0.39 eV, or 128% of their measured size. Real liners and caps are often amorphous, and ours are crystals."}, {"for": ["coincidence interface of Rh(111) with two sheets of graphene"], "about": "r²SCAN+rVV10 forms and saddles in the DFT code, from a learned potential's search, with the other methods as single points on those structures, scaled to their own lattices. They're at 0 K, with one defect in a small periodic cell. Each activation energy counts from the lowest state in its own cell, so an interface that binds the mover can have a higher one than the crystal and still carry more. H, B, C, N and O were made to travel only as interstitials. Guests weren't tried inside the liner or cap. This sort missed its lab check, of activation energies along wires' interfaces. Differences between liners or caps were off by 0.39 eV, or 128% of their measured size. Real liners and caps are often amorphous, and ours are crystals."}], "members": [{"member": "coherent interface of Rh(111) with Ru(0001)", "r²SCAN": 2.08, "PBEsol": 2.24}, {"member": "coincidence interface of Rh(111) with N-terminated TiN(111)", "r²SCAN": 1.24, "PBEsol": 1.48, "RPBE": 1.12}, {"member": "coincidence interface of Rh(111) with N-terminated WC-type TaN(0001)", "r²SCAN": 1.55, "PBEsol": 1.75, "RPBE": 1.54}, {"member": "coincidence interface of Rh(111) with N-terminated wurtzite AlN(000-1)", "r²SCAN": 1.55, "PBEsol": 1.32, "RPBE": 1.47}, {"member": "coincidence interface of Rh(111) with O-terminated α-quartz SiO2(0001)", "note": "For B on a site, at the interface: the host can rebuild around it into a structure that is 0.40 eV lower in r²SCAN, at the relaxations' settings. That was set aside, so its forms here are only metastable. For B as an interstitial, at the interface: the host can rebuild around it into a structure that is 0.27 eV lower in r²SCAN, at the relaxations' settings. That was set aside, so its forms here are only metastable, and a route through rebuilt ones might have a lower top. For B as an interstitial, at the interface: its route along [-101] passes a form with an atom on another element's site, and such routes weren't sought systematically. For B as an interstitial, at the interface: its lowest form also has O of the clean cell over 0.7 Å from any site, as when the guest pushes an atom aside or takes its place, or the other material flexes. The relaxed hops of its routes don't pass that form, so its barriers assume equilibrium between the forms, and leaving it may take more."}, {"member": "coincidence interface of Rh(111) with Si-terminated 3C-SiC(111)", "r²SCAN": 1.59, "PBEsol": 1.63, "RPBE": 1.48}, {"member": "coincidence interface of Rh(111) with Ta-terminated WC-type TaN(0001)", "r²SCAN": 1.9, "PBEsol": 1.98, "RPBE": 1.76}, {"member": "coincidence interface of Rh(111) with Ti(0001)", "note": "For B on a site, at the interface: in its lowest form the two sides have sheared by 0.4 Å, which one defect couldn't do to a wide interface, so its energy depends on the cell's coverage. For B on a site, at the interface: the host can rebuild around it into a structure that is 0.57 eV lower in r²SCAN, at the relaxations' settings. That was set aside, so its forms here are only metastable.", "r²SCAN": 1.56, "PBEsol": 1.53, "RPBE": 1.51}, {"member": "coincidence interface of Rh(111) with Ti-terminated TiN(111)", "r²SCAN": 1.93, "PBEsol": 2.03, "RPBE": 1.78}, {"member": "coincidence interface of Rh(111) with TiN(001)", "r²SCAN": 2.01, "PBEsol": 2.11, "RPBE": 1.85}, {"member": "coincidence interface of Rh(111) with bcc Ta(110)", "r²SCAN": 1.68, "PBEsol": 1.69, "RPBE": 1.56}, {"member": "coincidence interface of Rh(111) with hcp Co(0001)"}, {"member": "coincidence interface of Rh(111) with two sheets of graphene", "note": "For B on a site, at the interface: in RPBE+D4, the program warns that its dispersion energy in the cell without the defect may not compare with other structures'. For B on a site, at the interface: in RPBE+D4, the program warns that its dispersion energy at its lowest form may not compare with other structures'. For B as an interstitial, at the interface: in RPBE+D4, the program warns that its dispersion energy in the cell without the defect may not compare with other structures'. For B as an interstitial, at the interface: in RPBE+D4, the program warns that its dispersion energy at its lowest form may not compare with other structures'. For B as an interstitial, at the interface: in RPBE+D4, the program warns that its dispersion energy at its highest point along [-101] may not compare with other structures'.", "r²SCAN+rVV10": 0.69, "rev-vdW-DF2": 0.6, "RPBE+D4": 0.97}, {"member": "coincidence interface of Rh(111) with β-Si3N4(0001)", "r²SCAN": 1.4, "PBEsol": 1.32, "RPBE": 1.34}]}, {"quantity": "segregation energy of the lowest state, in eV (negative where it's bound)", "methods_and_checks": [{"for": ["coherent interface of Rh(111) with Ru(0001)", "coincidence interface of Rh(111) with N-terminated TiN(111)", "coincidence interface of Rh(111) with N-terminated WC-type TaN(0001)", "coincidence interface of Rh(111) with N-terminated wurtzite AlN(000-1)", "coincidence interface of Rh(111) with O-terminated α-quartz SiO2(0001)", "coincidence interface of Rh(111) with Si-terminated 3C-SiC(111)", "coincidence interface of Rh(111) with Ta-terminated WC-type TaN(0001)", "coincidence interface of Rh(111) with Ti(0001)", "coincidence interface of Rh(111) with Ti-terminated TiN(111)", "coincidence interface of Rh(111) with TiN(001)", "coincidence interface of Rh(111) with bcc Ta(110)", "coincidence interface of Rh(111) with β-Si3N4(0001)"], "about": "r²SCAN forms and saddles in the DFT code, from a learned potential's search, with the other methods as single points on those structures, scaled to their own lattices. They're at 0 K, with one defect in a small periodic cell. Each activation energy counts from the lowest state in its own cell, so an interface that binds the mover can have a higher one than the crystal and still carry more. H, B, C, N and O were made to travel only as interstitials. Guests weren't tried inside the liner or cap. This sort missed its lab check, of activation energies along wires' interfaces. Differences between liners or caps were off by 0.39 eV, or 128% of their measured size. Real liners and caps are often amorphous, and ours are crystals."}, {"for": ["coincidence interface of Rh(111) with hcp Co(0001)"], "about": "Each activation energy counts from the lowest state in its own cell, so an interface that binds the mover can have a higher one than the crystal and still carry more. H, B, C, N and O were made to travel only as interstitials. Guests weren't tried inside the liner or cap. This sort missed its lab check, of activation energies along wires' interfaces. Differences between liners or caps were off by 0.39 eV, or 128% of their measured size. Real liners and caps are often amorphous, and ours are crystals."}, {"for": ["coincidence interface of Rh(111) with two sheets of graphene"], "about": "r²SCAN+rVV10 forms and saddles in the DFT code, from a learned potential's search, with the other methods as single points on those structures, scaled to their own lattices. They're at 0 K, with one defect in a small periodic cell. Each activation energy counts from the lowest state in its own cell, so an interface that binds the mover can have a higher one than the crystal and still carry more. H, B, C, N and O were made to travel only as interstitials. Guests weren't tried inside the liner or cap. This sort missed its lab check, of activation energies along wires' interfaces. Differences between liners or caps were off by 0.39 eV, or 128% of their measured size. Real liners and caps are often amorphous, and ours are crystals."}]}, {"quantity": "activation energy in the easiest direction less the perfect crystal's, in eV", "methods_and_checks": [{"for": ["coherent interface of Rh(111) with Ru(0001)", "coincidence interface of Rh(111) with N-terminated TiN(111)", "coincidence interface of Rh(111) with N-terminated WC-type TaN(0001)", "coincidence interface of Rh(111) with N-terminated wurtzite AlN(000-1)", "coincidence interface of Rh(111) with O-terminated α-quartz SiO2(0001)", "coincidence interface of Rh(111) with Si-terminated 3C-SiC(111)", "coincidence interface of Rh(111) with Ta-terminated WC-type TaN(0001)", "coincidence interface of Rh(111) with Ti(0001)", "coincidence interface of Rh(111) with Ti-terminated TiN(111)", "coincidence interface of Rh(111) with TiN(001)", "coincidence interface of Rh(111) with bcc Ta(110)", "coincidence interface of Rh(111) with β-Si3N4(0001)"], "about": "r²SCAN forms and saddles in the DFT code, from a learned potential's search, with the other methods as single points on those structures, scaled to their own lattices. They're at 0 K, with one defect in a small periodic cell. Each activation energy counts from the lowest state in its own cell, so an interface that binds the mover can have a higher one than the crystal and still carry more. H, B, C, N and O were made to travel only as interstitials. Guests weren't tried inside the liner or cap. This sort missed its lab check, of activation energies along wires' interfaces. Differences between liners or caps were off by 0.39 eV, or 128% of their measured size. Real liners and caps are often amorphous, and ours are crystals."}, {"for": ["coincidence interface of Rh(111) with hcp Co(0001)"], "about": "Each activation energy counts from the lowest state in its own cell, so an interface that binds the mover can have a higher one than the crystal and still carry more. H, B, C, N and O were made to travel only as interstitials. Guests weren't tried inside the liner or cap. This sort missed its lab check, of activation energies along wires' interfaces. Differences between liners or caps were off by 0.39 eV, or 128% of their measured size. Real liners and caps are often amorphous, and ours are crystals."}, {"for": ["coincidence interface of Rh(111) with two sheets of graphene"], "about": "r²SCAN+rVV10 forms and saddles in the DFT code, from a learned potential's search, with the other methods as single points on those structures, scaled to their own lattices. They're at 0 K, with one defect in a small periodic cell. Each activation energy counts from the lowest state in its own cell, so an interface that binds the mover can have a higher one than the crystal and still carry more. H, B, C, N and O were made to travel only as interstitials. Guests weren't tried inside the liner or cap. This sort missed its lab check, of activation energies along wires' interfaces. Differences between liners or caps were off by 0.39 eV, or 128% of their measured size. Real liners and caps are often amorphous, and ours are crystals."}]}, {"quantity": "activation energy of that mover's dilute flux in the easiest direction less the perfect crystal's, in eV (with the segregation energy counted)", "methods_and_checks": [{"for": ["coherent interface of Rh(111) with Ru(0001)", "coincidence interface of Rh(111) with N-terminated TiN(111)", "coincidence interface of Rh(111) with N-terminated WC-type TaN(0001)", "coincidence interface of Rh(111) with N-terminated wurtzite AlN(000-1)", "coincidence interface of Rh(111) with O-terminated α-quartz SiO2(0001)", "coincidence interface of Rh(111) with Si-terminated 3C-SiC(111)", "coincidence interface of Rh(111) with Ta-terminated WC-type TaN(0001)", "coincidence interface of Rh(111) with Ti(0001)", "coincidence interface of Rh(111) with Ti-terminated TiN(111)", "coincidence interface of Rh(111) with TiN(001)", "coincidence interface of Rh(111) with bcc Ta(110)", "coincidence interface of Rh(111) with β-Si3N4(0001)"], "about": "r²SCAN forms and saddles in the DFT code, from a learned potential's search, with the other methods as single points on those structures, scaled to their own lattices. They're at 0 K, with one defect in a small periodic cell. Each activation energy counts from the lowest state in its own cell, so an interface that binds the mover can have a higher one than the crystal and still carry more. H, B, C, N and O were made to travel only as interstitials. Guests weren't tried inside the liner or cap. This sort missed its lab check, of activation energies along wires' interfaces. Differences between liners or caps were off by 0.39 eV, or 128% of their measured size. Real liners and caps are often amorphous, and ours are crystals."}, {"for": ["coincidence interface of Rh(111) with hcp Co(0001)"], "about": "Each activation energy counts from the lowest state in its own cell, so an interface that binds the mover can have a higher one than the crystal and still carry more. H, B, C, N and O were made to travel only as interstitials. Guests weren't tried inside the liner or cap. This sort missed its lab check, of activation energies along wires' interfaces. Differences between liners or caps were off by 0.39 eV, or 128% of their measured size. Real liners and caps are often amorphous, and ours are crystals."}, {"for": ["coincidence interface of Rh(111) with two sheets of graphene"], "about": "r²SCAN+rVV10 forms and saddles in the DFT code, from a learned potential's search, with the other methods as single points on those structures, scaled to their own lattices. They're at 0 K, with one defect in a small periodic cell. Each activation energy counts from the lowest state in its own cell, so an interface that binds the mover can have a higher one than the crystal and still carry more. H, B, C, N and O were made to travel only as interstitials. Guests weren't tried inside the liner or cap. This sort missed its lab check, of activation energies along wires' interfaces. Differences between liners or caps were off by 0.39 eV, or 128% of their measured size. Real liners and caps are often amorphous, and ours are crystals."}], "members": [{"member": "coherent interface of Rh(111) with Ru(0001)", "r²SCAN": -0.16, "PBEsol": -0.13, "RPBE": -0.18}, {"member": "coincidence interface of Rh(111) with N-terminated TiN(111)", "r²SCAN": -1.08, "PBEsol": -1.05, "RPBE": -1.1}, {"member": "coincidence interface of Rh(111) with N-terminated WC-type TaN(0001)", "r²SCAN": -0.86, "PBEsol": -0.84, "RPBE": -0.8}, {"member": "coincidence interface of Rh(111) with N-terminated wurtzite AlN(000-1)", "r²SCAN": -1.02, "PBEsol": -1.24, "RPBE": -0.93}, {"member": "coincidence interface of Rh(111) with O-terminated α-quartz SiO2(0001)", "note": "For B on a site, at the interface: the host can rebuild around it into a structure that is 0.40 eV lower in r²SCAN, at the relaxations' settings. That was set aside, so its forms here are only metastable. For B as an interstitial, at the interface: the host can rebuild around it into a structure that is 0.27 eV lower in r²SCAN, at the relaxations' settings. That was set aside, so its forms here are only metastable, and a route through rebuilt ones might have a lower top. For B as an interstitial, at the interface: its route along [-101] passes a form with an atom on another element's site, and such routes weren't sought systematically. For B as an interstitial, at the interface: its lowest form also has O of the clean cell over 0.7 Å from any site, as when the guest pushes an atom aside or takes its place, or the other material flexes. The relaxed hops of its routes don't pass that form, so its barriers assume equilibrium between the forms, and leaving it may take more.", "r²SCAN": -2.95, "PBEsol": -3.11, "RPBE": -2.72}, {"member": "coincidence interface of Rh(111) with Si-terminated 3C-SiC(111)", "r²SCAN": -0.88, "PBEsol": -0.95, "RPBE": -0.85}, {"member": "coincidence interface of Rh(111) with Ta-terminated WC-type TaN(0001)", "r²SCAN": -0.54, "PBEsol": -0.62, "RPBE": -0.57}, {"member": "coincidence interface of Rh(111) with Ti(0001)", "note": "For B on a site, at the interface: in its lowest form the two sides have sheared by 0.4 Å, which one defect couldn't do to a wide interface, so its energy depends on the cell's coverage. For B on a site, at the interface: the host can rebuild around it into a structure that is 0.57 eV lower in r²SCAN, at the relaxations' settings. That was set aside, so its forms here are only metastable.", "r²SCAN": -0.85, "PBEsol": -1.08, "RPBE": -0.75}, {"member": "coincidence interface of Rh(111) with Ti-terminated TiN(111)", "r²SCAN": -0.51, "PBEsol": -0.6, "RPBE": -0.55}, {"member": "coincidence interface of Rh(111) with TiN(001)", "r²SCAN": -1.21, "PBEsol": -1.43, "RPBE": -1.23}, {"member": "coincidence interface of Rh(111) with bcc Ta(110)", "r²SCAN": -0.74, "PBEsol": -0.91, "RPBE": -0.74}, {"member": "coincidence interface of Rh(111) with hcp Co(0001)"}, {"member": "coincidence interface of Rh(111) with two sheets of graphene", "note": "For B on a site, at the interface: in RPBE+D4, the program warns that its dispersion energy in the cell without the defect may not compare with other structures'. For B on a site, at the interface: in RPBE+D4, the program warns that its dispersion energy at its lowest form may not compare with other structures'. For B as an interstitial, at the interface: in RPBE+D4, the program warns that its dispersion energy in the cell without the defect may not compare with other structures'. For B as an interstitial, at the interface: in RPBE+D4, the program warns that its dispersion energy at its lowest form may not compare with other structures'. For B as an interstitial, at the interface: in RPBE+D4, the program warns that its dispersion energy at its highest point along [-101] may not compare with other structures'.", "r²SCAN+rVV10": -2.03, "rev-vdW-DF2": -1.88, "RPBE+D4": -2.15}, {"member": "coincidence interface of Rh(111) with β-Si3N4(0001)", "r²SCAN": -1.65, "PBEsol": -1.86, "RPBE": -1.51}]}]}